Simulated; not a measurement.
{"formula": "InSb4F13", "space_group": "I-4", "property": "Raman spectrum", "method": {"name": "harmonic modes at Γ, from force constants, Born charges and Raman tensors by perturbation theory in r²SCAN, with Placzek's formula for a powder's areas at 532 nm and 300 K, off resonance", "program": "The DFT code, with our own scripts for the modes, their symmetries and their areas", "known_error": "In our tests on 40 insulators, half of 110 measured Raman lines were met within 1.4%, and nine in ten within 7%; the line of largest area was the one that is measured strongest in 8 of 10 crystals (whose spectra we took from memory), and no efficiency was set against a measured one."}, "notes": ["Strongest means of largest area. Widths aren't calculated, and a narrow line may stand taller.", "Only a few kinds of bond are examined in naming a mode's motion, so it may also stretch others.", "Stability away from Γ wasn't calculated.", "The values leave out spin–orbit coupling.", "The remaining notes are on the crystal's structure and ground state.", "The gap of a halide in r²SCAN is typically 25 to 35% too narrow, by our tests."], "caution": "Some of these results are doubtful; see the notes after them.", "values": {"lines_allowed_by_symmetry": 38, "strongest_line_cm-1": 532, "strongest_line_percent_of_area": 25, "strongest_line_efficiency_1e-9_per_cm_per_sr": 120, "total_efficiency_1e-9_per_cm_per_sr": 490, "lines": [{"frequency_cm-1": 15, "symmetry": "B", "area_percent_of_strongest": null, "kinetic_energy_and_motion": "In 43%, F 37%, Sb 20%"}, {"frequency_cm-1": 38, "symmetry": "E", "area_percent_of_strongest": null, "kinetic_energy_and_motion": "In 70%, Sb 18%"}, {"frequency_cm-1": 57, "symmetry": "E", "area_percent_of_strongest": 14, "kinetic_energy_and_motion": "Sb 63%, F 29%; shifts SbF₃ groups"}, {"frequency_cm-1": 58, "symmetry": "A", "area_percent_of_strongest": "<1", "kinetic_energy_and_motion": "Sb 71%, F 29%; shifts SbF₃ groups"}, {"frequency_cm-1": 62, "symmetry": "B", "area_percent_of_strongest": 42, "kinetic_energy_and_motion": "Sb 38%, In 36%, F 25%"}, {"frequency_cm-1": 77, "symmetry": "B", "area_percent_of_strongest": 3, "kinetic_energy_and_motion": "F 88%; turns SbF₃ groups"}, {"frequency_cm-1": 79, "symmetry": "E", "area_percent_of_strongest": 15, "kinetic_energy_and_motion": "F 54%, Sb 40%; shifts SbF₃ groups"}, {"frequency_cm-1": 87, "symmetry": "A", "area_percent_of_strongest": 10, "kinetic_energy_and_motion": "Sb 53%, F 47%; shifts SbF₃ groups"}, {"frequency_cm-1": 96, "symmetry": "B", "area_percent_of_strongest": 1, "kinetic_energy_and_motion": "Sb 65%, F 34%; shifts SbF₃ groups"}, {"frequency_cm-1": 109, "symmetry": "B", "area_percent_of_strongest": "<1", "kinetic_energy_and_motion": "F 74%, Sb 23%; turns SbF₃ groups"}, {"frequency_cm-1": 110, "symmetry": "A", "area_percent_of_strongest": 5, "kinetic_energy_and_motion": "F 59%, Sb 41%; shifts SbF₃ groups"}, {"frequency_cm-1": 112, "symmetry": "E", "area_percent_of_strongest": 3, "kinetic_energy_and_motion": "F 74%, Sb 25%; turns SbF₃ groups"}, {"frequency_cm-1": 121, "symmetry": "E", "area_percent_of_strongest": 3, "kinetic_energy_and_motion": "F 90%; turns SbF₃ groups"}, {"frequency_cm-1": 129, "symmetry": "B", "area_percent_of_strongest": 5, "kinetic_energy_and_motion": "F 90%; turns SbF₃ groups"}, {"frequency_cm-1": 131, "symmetry": "A", "area_percent_of_strongest": 1, "kinetic_energy_and_motion": "F 63%, Sb 37%; turns SbF₃ groups"}, {"frequency_cm-1": 141, "symmetry": "E", "area_percent_of_strongest": 5, "kinetic_energy_and_motion": "F 80%, Sb 19%; turns SbF₃ groups"}, {"frequency_cm-1": 147, "symmetry": "A", "area_percent_of_strongest": 1, "kinetic_energy_and_motion": "F 88%; turns SbF₃ groups"}, {"frequency_cm-1": 174, "symmetry": "B", "area_percent_of_strongest": "<1", "kinetic_energy_and_motion": "F 82%, Sb 18%"}, {"frequency_cm-1": 177, "symmetry": "E", "area_percent_of_strongest": 2, "kinetic_energy_and_motion": "F 92%"}, {"frequency_cm-1": 188, "symmetry": "A", "area_percent_of_strongest": 7, "kinetic_energy_and_motion": "F 80%, Sb 20%; turns SbF₃ groups"}, {"frequency_cm-1": 230, "symmetry": "B", "area_percent_of_strongest": 12, "kinetic_energy_and_motion": "F 96%; bends SbF₃ groups"}, {"frequency_cm-1": 233, "symmetry": "E", "area_percent_of_strongest": 4, "kinetic_energy_and_motion": "F 95%; bends SbF₃ groups"}, {"frequency_cm-1": 240, "symmetry": "A", "area_percent_of_strongest": 4, "kinetic_energy_and_motion": "F 94%; bends SbF₃ groups"}, {"frequency_cm-1": 245, "symmetry": "E", "area_percent_of_strongest": 2, "kinetic_energy_and_motion": "F 84%, Sb 16%; bends SbF₃ groups"}, {"frequency_cm-1": 251, "symmetry": "B", "area_percent_of_strongest": 6, "kinetic_energy_and_motion": "F 87%; bends SbF₃ groups"}, {"frequency_cm-1": 256, "symmetry": "A", "area_percent_of_strongest": 5, "kinetic_energy_and_motion": "F 94%; bends SbF₃ groups"}, {"frequency_cm-1": 262, "symmetry": "A", "area_percent_of_strongest": 5, "kinetic_energy_and_motion": "F 88%; bends SbF₃ groups"}, {"frequency_cm-1": 285, "symmetry": "E", "area_percent_of_strongest": 12, "kinetic_energy_and_motion": "F 96%; bends SbF₃ groups"}, {"frequency_cm-1": 298, "symmetry": "B", "area_percent_of_strongest": 4, "kinetic_energy_and_motion": "F 96%; bends SbF₃ groups"}, {"frequency_cm-1": 443, "symmetry": "E", "area_percent_of_strongest": 9, "kinetic_energy_and_motion": "F 91%; stretches Sb–F antisymmetrically"}, {"frequency_cm-1": 447, "symmetry": "B", "area_percent_of_strongest": 11, "kinetic_energy_and_motion": "F 90%; stretches Sb–F antisymmetrically"}, {"frequency_cm-1": 470, "symmetry": "A", "area_percent_of_strongest": 9, "kinetic_energy_and_motion": "F 87%; stretches Sb–F antisymmetrically"}, {"frequency_cm-1": 480, "symmetry": "B", "area_percent_of_strongest": 3, "kinetic_energy_and_motion": "F 88%; stretches Sb–F antisymmetrically"}, {"frequency_cm-1": 489, "symmetry": "A", "area_percent_of_strongest": 77, "kinetic_energy_and_motion": "F 87%; stretches Sb–F"}, {"frequency_cm-1": 493, "symmetry": "E", "area_percent_of_strongest": 13, "kinetic_energy_and_motion": "F 88%; stretches Sb–F antisymmetrically"}, {"frequency_cm-1": 532, "symmetry": "A", "area_percent_of_strongest": 100, "kinetic_energy_and_motion": "F 86%; stretches Sb–F"}, {"frequency_cm-1": 551, "symmetry": "E", "area_percent_of_strongest": "<1", "kinetic_energy_and_motion": "F 86%; stretches Sb–F"}, {"frequency_cm-1": 575, "symmetry": "B", "area_percent_of_strongest": 1, "kinetic_energy_and_motion": "F 85%; stretches Sb–F symmetrically"}], "optical_modes_by_where_symmetry_allows_them": {"Raman": "12A", "Raman and infrared": "13B + 13E"}, "mean_electronic_permittivity": 2.86}, "structure": {"cell": {"a": 9.563, "c": 6.526}, "sites": [["In", "2a", 0, 0, 0], ["Sb", "8g", 0.0228, 0.2999, 0.4968], ["F", "2c", 0, 0.5, 0.25], ["F", "8g", 0.0715, 0.8494, 0.6578], ["F", "8g", 0.082, 0.3686, 0.9022], ["F", "8g", 0.0996, 0.7658, 0.2787]], "relaxed_in": "r²SCAN", "starting_structure": "a guess, made by putting other elements into another crystal's structure, and relaxing or resizing it with learned potentials"}, "ground_state": {"method": "r²SCAN", "program": "dft", "energy_above_hull_meV_per_atom": 44, "magnetic_order": "none"}, "notes_on_the_results": {"notes": ["Its lines under 50 cm⁻¹ aren't counted among the strongest, in the shares or in the efficiencies. They lie close to the laser's own line, and their areas go nearly as the inverse square of an unsure frequency. As calculated, and in percent of the strongest line above 50 cm⁻¹, those areas are 84 at 15 and 19 at 38 cm⁻¹.", "The line at 489 cm⁻¹ is 77% as strong as the strongest, so the calculation's error could make them change places.", "In the vibration at 532 cm⁻¹, with the largest move of an atom taken as 0.1 Å, the first-order changes of length include −0.01 to +0.12 Å for Sb–F (1.95 to 1.99 Å long, and changing most at 1.95).", "For the three strongest lines above 50 cm⁻¹, the sites with at least 15% of the kinetic energy are: F4 (73%) in the A line at 532 cm⁻¹; F3 (82%) in the A line at 489 cm⁻¹; Sb (38%) and In (36%) in the B line at 62 cm⁻¹. An element's sites are numbered in the structure's order.", "The lowest frequency is too near zero to tell whether the crystal would distort, since for such a vibration a real one under 20 cm⁻¹ can't be told from an imaginary one.", "The polar mode at 15 cm⁻¹ is so soft that a small error in the forces would move it far.", "Polar modes are given at their transverse frequencies, with only the Raman area that is scattered within about 15 cm⁻¹ of those. Their longitudinal and oblique waves scatter at other frequencies, up to 582 cm⁻¹, and are left out of the lines, the total and the shares."]}, "run_times": {"this_property": ["r²SCAN DFPT Γ-point phonons, permittivity and Born charges with their ground state (18 atoms, 32 k-points, further k-points of its own for the field's response): 24 s on 16 vCPUs (AMD EPYC).", "r²SCAN DFPT Raman tensors and χ⁽²⁾ with their ground state (18 atoms, 3×3×3 k-mesh, further k-points of its own for the field's response): 29 s on 16 vCPUs (AMD EPYC).", "Together these used 14 vCPU-minutes."]}}